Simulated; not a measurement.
{"series": "The (111) films of Ir (fcc), with F on the upper face", "what_changes": "the thickness", "about": "These values are gathered from the members' own records, and the series may have further members that aren't given here. A pair of members is compared in the methods that have both. The methods disagree on it if two put it in opposite orders, each by more than any stated margin, and it's otherwise too close to tell if one is within that margin. Signs are counted likewise. A percentage is null where the mean size is within the margin. Agreement between methods doesn't show that they're right.", "quantities": [{"quantity": "the ballistic conductance per area along [10-1], in 1/(fΩ m²)", "methods_and_checks": ["Plane-wave DFT in VASP, for perfect, free-standing cuts through the crystal, relaxed in r²SCAN, and scaled to each other method's lattice. The cover has one atom in every 2 repeats of the bare film, or 7.8 per nm². It's perfectly ordered, so it changes the bands but scatters nothing. Its atoms lie 2.7 Å apart, in rows that are 4.7 Å apart and run at 60° to [10-1] and 30° to [1-21]. PBEsol+SOC has spin–orbit coupling. Sizes are nominal. The ballistic conductance counts the open channels at 300 K, and isn't a resistivity. It hasn't been checked against measurements."], "members": [{"member": "0.67 nm, of Ir6F", "r²SCAN": 1.56, "PBEsol": 1.6, "RPBE": 1.56, "PBEsol+SOC": 1.49}, {"member": "1.11 nm, of Ir10F", "note": "Of the bare film. The largest moment in r²SCAN was 0.16 μB in the relaxation, and 0.00 μB in a final run from those moments, with a narrower smearing and denser k-points, so the moments are unsure.", "r²SCAN": 1.44, "PBEsol": 1.49, "RPBE": 1.44, "PBEsol+SOC": 1.37}, {"member": "1.78 nm, of Ir16F", "r²SCAN": 1.42, "PBEsol": 1.42, "RPBE": 1.39, "PBEsol+SOC": 1.33}, {"member": "3.11 nm, of Ir28F", "r²SCAN": 1.49, "PBEsol": 1.5, "RPBE": 1.46, "PBEsol+SOC": 1.39}], "agreement": {"margin": 0.06, "all methods": {"on_each_member's_sign": {"agree": 4, "disagree": 0}, "on_each_pair's_order": {"agree": 3, "disagree": 0, "too_close_to_tell": 3}}, "PBEsol against r²SCAN": {"on_each_member's_sign": {"agree": 4, "disagree": 0}, "on_each_pair's_order": {"agree": 4, "disagree": 0, "too_close_to_tell": 2}, "mean_difference": 0.025, "mean_absolute_difference_as_percent_of_the_mean_size": 1.7, "mean_absolute_difference_in_changes_between_members_as_percent_of_their_mean_size": 38.3}, "RPBE against r²SCAN": {"on_each_member's_sign": {"agree": 4, "disagree": 0}, "on_each_pair's_order": {"agree": 4, "disagree": 0, "too_close_to_tell": 2}, "mean_difference": -0.015, "mean_absolute_difference_as_percent_of_the_mean_size": 1.0, "mean_absolute_difference_in_changes_between_members_as_percent_of_their_mean_size": 25.5}, "PBEsol+SOC against r²SCAN": {"on_each_member's_sign": {"agree": 4, "disagree": 0}, "on_each_pair's_order": {"agree": 3, "disagree": 0, "too_close_to_tell": 3}, "mean_difference": -0.0825, "mean_absolute_difference_as_percent_of_the_mean_size": 5.6, "mean_absolute_difference_in_changes_between_members_as_percent_of_their_mean_size": 23.4}}}, {"quantity": "the ballistic conductance per area along [1-21], in 1/(fΩ m²)", "methods_and_checks": ["Plane-wave DFT in VASP, for perfect, free-standing cuts through the crystal, relaxed in r²SCAN, and scaled to each other method's lattice. The cover has one atom in every 2 repeats of the bare film, or 7.8 per nm². It's perfectly ordered, so it changes the bands but scatters nothing. Its atoms lie 2.7 Å apart, in rows that are 4.7 Å apart and run at 60° to [10-1] and 30° to [1-21]. PBEsol+SOC has spin–orbit coupling. Sizes are nominal. The ballistic conductance counts the open channels at 300 K, and isn't a resistivity. It hasn't been checked against measurements."], "members": [{"member": "0.67 nm, of Ir6F", "r²SCAN": 1.67, "PBEsol": 1.7, "RPBE": 1.66, "PBEsol+SOC": 1.62}, {"member": "1.11 nm, of Ir10F", "note": "Of the bare film. The largest moment in r²SCAN was 0.16 μB in the relaxation, and 0.00 μB in a final run from those moments, with a narrower smearing and denser k-points, so the moments are unsure.", "r²SCAN": 1.49, "PBEsol": 1.54, "RPBE": 1.49, "PBEsol+SOC": 1.47}, {"member": "1.78 nm, of Ir16F", "r²SCAN": 1.47, "PBEsol": 1.48, "RPBE": 1.44, "PBEsol+SOC": 1.42}, {"member": "3.11 nm, of Ir28F", "r²SCAN": 1.51, "PBEsol": 1.54, "RPBE": 1.49, "PBEsol+SOC": 1.46}], "agreement": {"margin": 0.06, "all methods": {"on_each_member's_sign": {"agree": 4, "disagree": 0}, "on_each_pair's_order": {"agree": 3, "disagree": 0, "too_close_to_tell": 3}}, "PBEsol against r²SCAN": {"on_each_member's_sign": {"agree": 4, "disagree": 0}, "on_each_pair's_order": {"agree": 3, "disagree": 0, "too_close_to_tell": 3}, "mean_difference": 0.03, "mean_absolute_difference_as_percent_of_the_mean_size": 2.0, "mean_absolute_difference_in_changes_between_members_as_percent_of_their_mean_size": 19.4}, "RPBE against r²SCAN": {"on_each_member's_sign": {"agree": 4, "disagree": 0}, "on_each_pair's_order": {"agree": 3, "disagree": 0, "too_close_to_tell": 3}, "mean_difference": -0.015, "mean_absolute_difference_as_percent_of_the_mean_size": 1.0, "mean_absolute_difference_in_changes_between_members_as_percent_of_their_mean_size": 16.1}, "PBEsol+SOC against r²SCAN": {"on_each_member's_sign": {"agree": 4, "disagree": 0}, "on_each_pair's_order": {"agree": 3, "disagree": 0, "too_close_to_tell": 3}, "mean_difference": -0.0425, "mean_absolute_difference_as_percent_of_the_mean_size": 2.8, "mean_absolute_difference_in_changes_between_members_as_percent_of_their_mean_size": 14.5}}}, {"quantity": "the adsorption energy over half a molecule, in eV", "methods_and_checks": ["Plane-wave DFT in VASP, for perfect, free-standing cuts through the crystal, relaxed in r²SCAN, and scaled to each other method's lattice. The cover has one atom in every 2 repeats of the bare film, or 7.8 per nm². It's perfectly ordered, so it changes the bands but scatters nothing. Its atoms lie 2.7 Å apart, in rows that are 4.7 Å apart and run at 60° to [10-1] and 30° to [1-21]. PBEsol+SOC has spin–orbit coupling. Sizes are nominal. The ballistic conductance counts the open channels at 300 K, and isn't a resistivity. It hasn't been checked against measurements."], "members": [{"member": "0.67 nm, of Ir6F", "r²SCAN": -2.58, "PBEsol": -2.45, "RPBE": -2.22}, {"member": "1.11 nm, of Ir10F", "note": "Of the bare film. The largest moment in r²SCAN was 0.16 μB in the relaxation, and 0.00 μB in a final run from those moments, with a narrower smearing and denser k-points, so the moments are unsure.", "r²SCAN": -2.49, "PBEsol": -2.37, "RPBE": -2.14}, {"member": "1.78 nm, of Ir16F", "r²SCAN": -2.47, "PBEsol": -2.36, "RPBE": -2.13}, {"member": "3.11 nm, of Ir28F", "r²SCAN": -2.47, "PBEsol": -2.35, "RPBE": -2.13}], "agreement": {"margin": 0.03, "all methods": {"on_each_member's_sign": {"agree": 4, "disagree": 0}, "on_each_pair's_order": {"agree": 3, "disagree": 0, "too_close_to_tell": 3}}, "PBEsol against r²SCAN": {"on_each_member's_sign": {"agree": 4, "disagree": 0}, "on_each_pair's_order": {"agree": 3, "disagree": 0, "too_close_to_tell": 3}, "mean_difference": 0.12, "mean_absolute_difference_as_percent_of_the_mean_size": 4.8, "mean_absolute_difference_in_changes_between_members_as_percent_of_their_mean_size": 17.1}, "RPBE against r²SCAN": {"on_each_member's_sign": {"agree": 4, "disagree": 0}, "on_each_pair's_order": {"agree": 3, "disagree": 0, "too_close_to_tell": 3}, "mean_difference": 0.348, "mean_absolute_difference_as_percent_of_the_mean_size": 13.9, "mean_absolute_difference_in_changes_between_members_as_percent_of_their_mean_size": 20.0}}}]}